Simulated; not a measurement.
{"step": "CH3CH2OH* + O* → CH3CH2O* + OH*", "face": "Mo(110)", "method": "r²SCAN+rVV10 single points in two plane-wave PAW programs, our DFT code and VASP 6.6.1 (at 600 eV, mostly on its GW or hard potentials, with real-space projectors and from a rough start in RPBE), on a saddle and the minima on its two sides, as rev-vdW-DF2 made them from a learned potential's path. They share the slab of 64 atoms, the k-mesh and the smearing. Both values are without spin, so that they can be compared. rev-vdW-DF2 found no moment at the saddle, though r²SCAN may have a lower, magnetic state. The minima needn't be the lowest states of the reactants and products, and a star marks what is adsorbed. This tests the programs, and says nothing of the functional's own error.", "bonded": {"before": "O to 2 Mo; O to 3 Mo", "top": "O to 2 Mo; O to 3 Mo", "after": "O to 2 Mo (×2)"}, "top_above_the_minimum_before_it_eV": {"our DFT code": 0.175, "VASP": 0.172, "difference": "0.003 eV, 1.7% of their mean size"}, "top_above_the_minimum_after_it_eV": {"our DFT code": 0.22, "VASP": 0.214, "difference": "0.006 eV, 2.8% of their mean size"}, "run_times": ["r²SCAN+rVV10 single point on a slab in our DFT code, with a search for lower electronic states, 3 runs (74 atoms): 142 to 230 s each on 16 vCPUs (AMD EPYC)."]}